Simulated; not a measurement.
{"material": "Pnma NiSi(001) on R-3m B(01-12)", "family": "metals on semiconductors and insulators", "design": {"substrate": "B", "film": "NiSi", "fit": 1}, "method": "One abrupt interface between two stoichiometric slabs in vacuum, at 0 K, with the film strained to the substrate. Indices are on the axes of each space group's standard setting. Each crystal was relaxed beforehand in r²SCAN+rVV10 in VASP. The learned potential PET-MAD ranked its faces and endings, and with D3 chose the arrangement, and but for magnetic metals and some other magnets set the film's thinning and inner displacements and each slab's far face, which DFT holds as they are. r²SCAN+rVV10 in our DFT code (PAW, 480 eV, dipole correction) relaxed up to 6 Å on each side of the interface, and the same atoms of each slab alone, for up to three pairs of endings. The values are those of the pair with the highest work of separation less the cost of its two cuts, which is the potential's less what the bare slabs gain in DFT. Band edges are those of the unstrained bulk crystals in HSE06, plus any spin–orbit shift from r²SCAN in VASP, lined up by the atoms' potentials in each slab's middle, and followed to the interface along any field there.", "check_against_measurements": {"summary": "The barriers were compared with published measurements on 249 pairs, whatever face was measured and with a pair's two barriers related by its measured gap, and were 0.45 eV off for electrons and 0.53 for holes (root mean square), with the largest misses on wide gaps. Their differences between two substrates under one metal beat predicting none, though for electrons only narrowly without the gaps of over 5 eV, but those between two metals on one substrate didn't: they were 0.44 eV off against 0.38, though 70% of those measured at 0.2 eV or more had the right sign. The works were compared with those of 62 pairs, mostly from liquid drops on ceramics or glass and then raised by 28% (the median by which the solid metals' calculated surface energies exceed their liquids' measured surface tensions), and were 0.76 J/m² too high on average, most of all on nitrides, SiC and diamond, and their differences were worse than predicting none (1.04 against 0.54 J/m²). The dipole is unchecked. Where two metals' barriers were calculated to differ by 0.65 eV or more, the measured difference was typically a third of that, so a ranking of metals is the calculation's, and may not hold in real contacts. The 25 electron barriers that were calculated at 0.6 eV or less, with 1.5 eV or more for holes, were 0.5 eV too low on average. About a fifth of the library was added after this comparison: most of its magnets, ordered alloys and semimetals, every crystal of over 24 atoms, and those with Pr, Nd or a noble gas. Eleven electron barriers with those metals, seven of them Cr's, were then 0.77 eV off, or 0.43 without Cr on BN, which was 2.2 eV too low. Three more were stopped unfinished.", "properties": {"electron barrier": {"bar": "missed, with an error in a change of substrate of 0.63 eV, against a bar of 0.40 and 1.31 for predicting no change", "least_change_taken_as_resolved": "0.65 eV"}, "hole barrier": {"bar": "missed, with an error in a change of substrate of 0.80 eV, against a bar of 0.40 and 1.71 for predicting no change", "least_change_taken_as_resolved": "0.8 eV"}}, "failed": {"a barrier's change between two metals on one substrate": "an error of 0.44 eV, against a bar of 0.40 and 0.38 for predicting no change", "work of separation": "an error in a change of 1.04 J/m², against a bar of 0.45 and 0.54 for predicting no change"}}, "known_limit": "Against measurements of liquid metals on crystals with a gap, this method's works of separation did worse than predicting no change. They are those of ideal, clean faces, and can be many times the measured ones, above all on diamond, SiC and nitrides. Our DFT code often warns that a k-mesh, which is shifted off Γ, lacks the crystal's symmetry. For 107 bulk crystals with that warning, the HSE06 gaps were within 0.1 eV of VASP's. Its effect on the slabs is untested.", "warnings": ["Nothing tests how far the two crystals would react in time, or whether this interface could be grown. Other faces, endings or oxygen contents can give very different values."], "substrate": {"formula": "B", "space_group": "R-3m", "lattice_lengths_A": [4.896, 4.896, 12.508], "face": "(01-12)", "cells_in_the_ending": 1, "outer_planes_before_relaxing": "B, B₂ at 0.4 Å, B₂ at 1.0 Å, B₂ at 1.6 Å", "hse06_gap_eV": 2.05, "r2scan_rvv10_gap_without_spin_orbit_coupling_eV": 1.59, "spin_orbit_coupling_included": false, "bare_ionisation_energy_eV": 5.42, "bare_electron_affinity_eV": 3.37}, "film": {"formula": "NiSi", "space_group": "Pnma", "lattice_lengths_A": [5.109, 3.329, 5.567], "face": "(001)", "cells_in_the_ending": 1, "outer_planes_before_relaxing": "Si, Ni at 0.6 Å, Ni at 1.3 Å, Si at 1.9 Å", "on_the_relaxed_bare_face": "each element's outermost atom lies at a depth of 0.0 Å for Si and 1.0 Å for Ni", "note": "The lattice lengths are the unstrained crystal's, and the bare levels the strained film's.", "bare_work_function_eV": 4.76}, "fit": "3 cells of NiSi(001) on 2 of B(01-12), with [100] along [01-1-1], in 49.3 Å² and 180 atoms; the film is strained by −1.4% and −1.9% in the plane and +2.2% along its normal", "values": {"electron_barrier_eV": 1.38, "hole_barrier_eV": 0.68, "work_of_separation_J_per_m2": 3.51, "shortest_distance_across_A": 2.04, "interface_dipole_eV": 0.01}, "standard_errors": {}, "definitions": {"electron_barrier_eV": "The substrate's conduction edge less the Fermi level.", "hole_barrier_eV": "The Fermi level less the substrate's valence edge.", "work_of_separation_J_per_m2": "The energy to part the interface into two relaxed slabs, with the film still strained.", "shortest_distance_across_A": "The shortest distance between an atom of the substrate and one of the film.", "interface_dipole_eV": "How far joining raises the film's levels against the substrate's, from where a common vacuum level puts them."}, "search": ["the learned potential PET-MAD, with D3's dispersion, relaxed 32 placings, and has a work of separation of 4.05 J/m² for this one", "B ends, before relaxing and in one cell of its face, in B, B₂ at 0.4 Å, B₂ at 1.0 Å, B₂ at 1.6 Å", "NiSi ends, before relaxing and in one cell of its face, in Si, Ni at 0.6 Å, Ni at 1.3 Å, Si at 1.9 Å"], "other_endings": [], "bonding": "shortest distance across 2.04 Å (Ni–B, the film's atom first); contacts within 1.17 times their covalent radii and 0.7 Å of both atoms' shortest: Ni–B 16.2 per nm² at 2.04–2.33 Å, Si–B 12.2 per nm² at 2.17–2.24 Å", "structure": {"cell_A": [[0.0, 5.037, 0.0], [-9.792, 0.0, 0.0], [0.0, 0.0, 44.8]], "symbols": "B B B B B B B B B B B B B B B B B B B B B B B B B B B B B B B B B B B B B B B B B B B B B B B B B B B B B B B B B B B B B B B B B B B B B B B B B B B B B B B B B B B B B B B B B B B B B B B B B B B B B B B B B B B B B B B B B B B B B B B B Si Ni Ni Si Si Ni Ni Si Si Ni Ni Si Si Ni Ni Si Si Ni Ni Si Si Ni Ni Si Si Ni Ni Si Si Ni Ni Si Si Ni Ni Si Si Ni Ni Si Si Ni Ni Si Si Ni Ni Si Si Ni Ni Si Si Ni Ni Si Si Ni Ni Si", "substrate_atoms": 120, "positions_from_the_learned_potential_A": [[-2.45, 2.43, 6.96], [-1.64, 3.79, 7.3], [-3.26, 3.79, 7.31], [-0.88, 2.33, 7.85], [-4.01, 2.33, 7.85], [-2.45, 1.38, 8.3], [-2.45, 4.8, 8.41], [-3.91, 3.83, 8.9], [-0.98, 3.83, 8.9], [-3.31, 2.27, 9.53], [-1.58, 2.27, 9.52], [-2.45, 3.78, 9.91], [-0.0, 4.81, 10.29], [-4.02, 1.28, 10.68], [-0.87, 1.28, 10.67], [-3.45, 4.74, 11.32], [-1.44, 4.74, 11.32], [-4.9, 3.77, 11.77], [-0.0, 2.11, 11.91], [-1.44, 1.14, 12.36], [-3.45, 1.14, 12.36], [-0.87, 4.61, 13.02], [-4.03, 4.61, 13.02], [-0.0, 1.1, 13.39], [-2.45, 2.11, 13.8], [-1.58, 3.64, 14.17], [-3.32, 3.64, 14.17], [-1.0, 2.08, 14.83], [-3.89, 2.08, 14.83], [-2.45, 1.11, 15.28], [-2.45, 4.49, 15.42], [-3.89, 3.52, 15.87], [-1.0, 3.52, 15.87], [-3.32, 1.95, 16.53], [-1.58, 1.95, 16.53], [-2.45, 3.48, 16.9], [-0.0, 4.49, 17.31], [-4.03, 0.98, 17.68], [-0.87, 0.98, 17.68], [-3.45, 4.46, 18.34], [-1.44, 4.46, 18.34], [-4.9, 3.49, 18.79], [-0.0, 1.83, 18.93], [-1.44, 0.86, 19.37], [-3.46, 0.86, 19.36], [-0.87, 4.31, 20.04], [-4.02, 4.33, 20.01], [-0.0, 0.78, 20.41], [-2.41, 1.81, 20.77], [-1.56, 3.32, 21.2], [-3.29, 3.32, 21.11], [-1.0, 1.75, 21.85], [-3.88, 1.77, 21.74], [-2.45, 0.81, 22.28], [-2.47, 4.19, 22.39], [-4.01, 3.26, 22.74], [-0.93, 3.21, 22.89], [-3.44, 1.7, 23.41], [-1.64, 1.69, 23.58], [-2.61, 3.24, 23.91], [-7.34, 2.43, 6.96], [-6.53, 3.79, 7.3], [-8.15, 3.79, 7.31], [-5.78, 2.33, 7.85], [-8.91, 2.33, 7.85], [-7.34, 1.38, 8.3], [-7.34, 4.8, 8.41], [-8.81, 3.83, 8.9], [-5.88, 3.83, 8.9], [-8.21, 2.27, 9.53], [-6.48, 2.27, 9.52], [-7.34, 3.78, 9.91], [-4.9, 4.81, 10.29], [-8.92, 1.28, 10.68], [-5.77, 1.28, 10.67], [-8.35, 4.74, 11.32], [-6.34, 4.74, 11.32], [-9.79, 3.77, 11.77], [-4.9, 2.11, 11.91], [-6.34, 1.14, 12.36], [-8.35, 1.14, 12.36], [-5.77, 4.61, 13.02], [-8.92, 4.61, 13.02], [-4.9, 1.1, 13.39], [-7.34, 2.11, 13.8], [-6.47, 3.64, 14.17], [-8.22, 3.64, 14.17], [-5.9, 2.08, 14.83], [-8.79, 2.08, 14.83], [-7.34, 1.11, 15.28], [-7.34, 4.49, 15.42], [-8.79, 3.52, 15.87], [-5.9, 3.52, 15.87], [-8.22, 1.95, 16.53], [-6.47, 1.95, 16.53], [-7.34, 3.48, 16.9], [-4.9, 4.49, 17.31], [-8.92, 0.98, 17.68], [-5.77, 0.98, 17.68], [-8.35, 4.46, 18.34], [-6.34, 4.46, 18.34], [-9.79, 3.49, 18.79], [-4.9, 1.83, 18.93], [-6.34, 0.86, 19.36], [-8.36, 0.86, 19.37], [-5.77, 4.32, 20.01], [-8.92, 4.31, 20.03], [-4.9, 0.79, 20.4], [-7.38, 1.81, 20.78], [-6.51, 3.32, 21.12], [-8.23, 3.32, 21.19], [-5.91, 1.77, 21.74], [-8.79, 1.75, 21.85], [-7.34, 0.81, 22.28], [-7.32, 4.19, 22.39], [-8.87, 3.21, 22.89], [-5.79, 3.27, 22.74], [-8.15, 1.68, 23.58], [-6.35, 1.71, 23.41], [-7.19, 3.24, 23.91], [-4.9, 2.61, 37.84], [-3.27, 4.11, 37.32], [-3.27, 1.63, 36.66], [-4.91, 0.08, 36.12], [-3.27, 3.29, 35.16], [-4.91, 1.72, 34.53], [-4.91, 4.26, 33.89], [-3.27, 0.79, 33.24], [-4.91, 2.6, 32.35], [-3.27, 4.17, 31.71], [-3.27, 1.66, 31.04], [-4.91, 0.08, 30.4], [-3.31, 3.3, 29.52], [-4.91, 1.72, 28.79], [-4.91, 4.23, 28.14], [-3.27, 0.75, 27.49], [-4.9, 2.56, 26.54], [-3.37, 4.18, 25.84], [-3.05, 1.68, 25.4], [-4.9, 0.58, 24.59], [-8.17, 2.61, 37.84], [-6.54, 4.11, 37.32], [-6.54, 1.63, 36.66], [-8.17, 0.08, 36.12], [-6.54, 3.29, 35.16], [-8.17, 1.72, 34.53], [-8.17, 4.26, 33.89], [-6.54, 0.79, 33.24], [-8.17, 2.6, 32.35], [-6.54, 4.17, 31.71], [-6.54, 1.66, 31.04], [-8.17, 0.08, 30.4], [-6.5, 3.3, 29.52], [-8.13, 1.74, 28.89], [-8.14, 4.26, 28.25], [-6.54, 0.75, 27.49], [-8.23, 2.63, 26.74], [-6.43, 4.18, 25.84], [-6.75, 1.68, 25.4], [-8.28, 4.95, 24.77], [-1.64, 2.61, 37.84], [-0.01, 4.11, 37.32], [-0.01, 1.63, 36.66], [-1.64, 0.08, 36.12], [-0.01, 3.29, 35.16], [-1.64, 1.72, 34.53], [-1.64, 4.26, 33.89], [-0.01, 0.79, 33.24], [-1.64, 2.6, 32.35], [-0.01, 4.17, 31.71], [-0.01, 1.66, 31.04], [-1.64, 0.08, 30.4], [-0.01, 3.3, 29.51], [-1.68, 1.74, 28.89], [-1.67, 4.27, 28.25], [-0.01, 0.78, 27.65], [-1.58, 2.64, 26.74], [-0.01, 4.18, 26.21], [-0.02, 1.59, 25.37], [-1.52, 4.95, 24.77]], "relaxed_positions_A": [[-2.45, 2.43, 6.96], [-1.64, 3.79, 7.3], [-3.26, 3.79, 7.31], [-0.88, 2.33, 7.85], [-4.01, 2.33, 7.85], [-2.45, 1.38, 8.3], [-2.45, 4.8, 8.41], [-3.91, 3.83, 8.9], [-0.98, 3.83, 8.9], [-3.31, 2.27, 9.53], [-1.58, 2.27, 9.52], [-2.45, 3.78, 9.91], [-0.0, 4.81, 10.29], [-4.02, 1.28, 10.68], [-0.87, 1.28, 10.67], [-3.45, 4.74, 11.32], [-1.44, 4.74, 11.32], [-4.9, 3.77, 11.77], [0.0, 2.11, 11.91], [-1.44, 1.14, 12.36], [-3.45, 1.14, 12.36], [-0.87, 4.61, 13.02], [-4.03, 4.61, 13.02], [0.0, 1.1, 13.39], [-2.45, 2.11, 13.8], [-1.58, 3.64, 14.17], [-3.32, 3.64, 14.17], [-1.0, 2.08, 14.83], [-3.89, 2.08, 14.83], [-2.45, 1.11, 15.28], [-2.45, 4.49, 15.42], [-3.89, 3.52, 15.87], [-1.0, 3.52, 15.87], [-3.32, 1.95, 16.53], [-1.58, 1.95, 16.53], [-2.45, 3.48, 16.9], [0.0, 4.49, 17.31], [-4.03, 0.98, 17.68], [-0.87, 0.98, 17.68], [-3.45, 4.46, 18.34], [-1.44, 4.46, 18.34], [-4.9, 3.49, 18.79], [0.0, 1.83, 18.93], [-1.44, 0.86, 19.39], [-3.45, 0.86, 19.37], [-0.87, 4.33, 20.05], [-4.02, 4.33, 20.02], [-0.0, 0.81, 20.41], [-2.42, 1.83, 20.82], [-1.57, 3.36, 21.22], [-3.3, 3.36, 21.15], [-1.0, 1.79, 21.88], [-3.89, 1.81, 21.78], [-2.47, 0.84, 22.32], [-2.49, 4.22, 22.42], [-4.01, 3.3, 22.78], [-0.92, 3.24, 22.93], [-3.45, 1.75, 23.47], [-1.64, 1.72, 23.62], [-2.59, 3.29, 23.95], [-7.34, 2.43, 6.96], [-6.53, 3.79, 7.3], [-8.15, 3.79, 7.31], [-5.78, 2.33, 7.85], [-8.91, 2.33, 7.85], [-7.34, 1.38, 8.3], [-7.34, 4.8, 8.41], [-8.81, 3.83, 8.9], [-5.88, 3.83, 8.9], [-8.21, 2.27, 9.53], [-6.48, 2.27, 9.52], [-7.34, 3.78, 9.91], [-4.9, 4.81, 10.29], [-8.92, 1.28, 10.68], [-5.77, 1.28, 10.67], [-8.35, 4.74, 11.32], [-6.34, 4.74, 11.32], [-9.79, 3.77, 11.77], [-4.9, 2.11, 11.91], [-6.34, 1.14, 12.36], [-8.35, 1.14, 12.36], [-5.77, 4.61, 13.02], [-8.92, 4.61, 13.02], [-4.9, 1.1, 13.39], [-7.34, 2.11, 13.8], [-6.47, 3.64, 14.17], [-8.22, 3.64, 14.17], [-5.9, 2.08, 14.83], [-8.79, 2.08, 14.83], [-7.34, 1.11, 15.28], [-7.34, 4.49, 15.42], [-8.79, 3.52, 15.87], [-5.9, 3.52, 15.87], [-8.22, 1.95, 16.53], [-6.47, 1.95, 16.53], [-7.34, 3.48, 16.9], [-4.9, 4.49, 17.31], [-8.92, 0.98, 17.68], [-5.77, 0.98, 17.68], [-8.35, 4.46, 18.34], [-6.34, 4.46, 18.34], [-9.79, 3.49, 18.79], [-4.9, 1.83, 18.93], [-6.34, 0.86, 19.37], [-8.35, 0.86, 19.39], [-5.77, 4.33, 20.02], [-8.93, 4.33, 20.05], [-4.9, 0.82, 20.4], [-7.37, 1.83, 20.82], [-6.49, 3.36, 21.15], [-8.22, 3.36, 21.22], [-5.9, 1.81, 21.78], [-8.79, 1.78, 21.88], [-7.33, 0.84, 22.32], [-7.3, 4.22, 22.42], [-8.87, 3.24, 22.92], [-5.79, 3.3, 22.78], [-8.15, 1.72, 23.62], [-6.34, 1.75, 23.47], [-7.21, 3.29, 23.95], [-4.9, 2.65, 37.92], [-3.27, 4.14, 37.39], [-3.27, 1.66, 36.73], [-4.9, 0.12, 36.2], [-3.27, 3.33, 35.23], [-4.9, 1.76, 34.6], [-4.9, 4.29, 33.96], [-3.27, 0.82, 33.31], [-4.9, 2.64, 32.43], [-3.27, 4.21, 31.79], [-3.27, 1.69, 31.12], [-4.9, 0.12, 30.47], [-3.31, 3.33, 29.57], [-4.9, 1.74, 28.86], [-4.9, 4.26, 28.2], [-3.25, 0.8, 27.56], [-4.9, 2.59, 26.58], [-3.41, 4.23, 25.91], [-3.06, 1.74, 25.47], [-4.9, 0.64, 24.65], [-8.16, 2.65, 37.92], [-6.53, 4.14, 37.39], [-6.53, 1.66, 36.73], [-8.16, 0.12, 36.2], [-6.53, 3.33, 35.23], [-8.16, 1.76, 34.6], [-8.16, 4.29, 33.96], [-6.53, 0.82, 33.31], [-8.16, 2.64, 32.43], [-6.53, 4.21, 31.79], [-6.53, 1.69, 31.12], [-8.16, 0.12, 30.47], [-6.49, 3.33, 29.57], [-8.15, 1.78, 28.96], [-8.12, 4.3, 28.32], [-6.55, 0.8, 27.56], [-8.22, 2.68, 26.79], [-6.38, 4.23, 25.91], [-6.74, 1.74, 25.47], [-8.26, 5.01, 24.92], [-1.63, 2.65, 37.92], [-0.0, 4.14, 37.39], [-0.0, 1.66, 36.73], [-1.64, 0.12, 36.2], [-0.0, 3.33, 35.23], [-1.64, 1.76, 34.6], [-1.64, 4.29, 33.96], [-0.0, 0.82, 33.31], [-1.64, 2.64, 32.43], [-0.0, 4.21, 31.79], [-0.0, 1.69, 31.12], [-1.64, 0.12, 30.47], [-0.0, 3.35, 29.58], [-1.65, 1.78, 28.96], [-1.68, 4.3, 28.32], [-0.0, 0.83, 27.7], [-1.58, 2.68, 26.79], [-0.0, 4.21, 26.3], [-0.0, 1.63, 25.43], [-1.54, 5.01, 24.92]], "largest_force_eV_per_A": 0.071}, "run_times": ["structure search with the learned potential PET-MAD and D3 (180 atoms): 491 s on 16 vCPUs (AMD EPYC).", "r²SCAN+rVV10 potentials and edges of a bulk crystal in our DFT code (12 atoms): 4 s on 16 vCPUs (AMD EPYC).", "HSE06 band edges of a bulk crystal in our DFT code (12 atoms): 7 s on 16 vCPUs (Intel Xeon).", "r²SCAN+rVV10 relaxation of a slab in our DFT code, 3 runs (60 to 180 atoms): 117 to 265 s each on 16 vCPUs (AMD EPYC, Intel Xeon).", "r²SCAN+rVV10 single point of a slab in our DFT code, 3 runs (60 to 180 atoms): 57 to 322 s each on 16 vCPUs (Intel Xeon)."]}